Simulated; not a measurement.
{"reaction": "Cu(P(CH3)3)(acac) + O → Cu(CH3C(O)CHC(CH2)O)(P(CH3)3) + OH", "what": "Abstraction in the gas: O takes H from C.", "abbreviations": {"acac": "acetylacetonate, C5H7O2"}, "about": "One reaction of two uncharged molecules in the gas. The first is a precursor for atomic layer or chemical vapour deposition, a fragment of one or the product of its earlier exchanges, and the other a co-reactant, etchant, by-product or radical that it may meet. Such reactions run where doses overlap, and are only analogues of those on a surface. The reaction was listed by rule, so the same pair may react faster in another way, and its molecules may never have been made. Each is taken as a monomer, though some, such as BH3 and many of Al's, dimerise. Formulas show which atoms are joined, and no multiple bonds.", "method": {"program": "PySCF 2.15.1, in Gaussian basis sets with density fitting. Elements beyond Kr have scalar-relativistic core potentials, and lighter ones no relativity.", "search": "The learned potential OrbMol-v2 searched each molecule's shapes, conformers and spins. It sought the path from random guesses with the bonds half made, and by drawing the free molecules together, and followed each saddle down on both sides. Isomers of one complex are taken to interconvert freely.", "structures": "The lowest few forms of each molecule and the lowest path's saddles were relaxed in ωB97X-D3(BJ), in def2-TZVP with def2-SVP on C and H. So were that path's intermediates, and the reactants' complex and the deepest one where the potential binds them by over 34 kJ/mol, in one whole spin. That functional also gave the harmonic vibrations (by finite differences), the dipoles, the Mayer bond orders and the Hirshfeld charges, whose free atoms are spherical, spin-restricted Hartree–Fock ones.", "energies": "Single points on those structures in def2-TZVPD, with no counterpoise correction. ωB97M-V is the main method, and each molecule has the spin that is lowest in it. Open shells are unrestricted, and so is a singlet saddle, pair's complex or molecule with a partly filled d shell, where ωB97X-D3(BJ) finds that lower. Those states were tested for stability only in that functional, from which the others start. The d⁰ molecules of Cr, Ru and Os were tested too, unless a doubt says otherwise, but are taken as open shells only where all four functionals prefer that by 8 kJ/mol or more, since exact exchange favours it. Other singlet molecules are restricted and untested. r²SCAN has no exact exchange, and usually puts barriers too low. Spin–orbit coupling is left out, but for the levels of free O, OH and halogen atoms, which are from separate first-order PBE0 runs in our DFT code.", "thermal_terms": "Ideal gases at 1 bar, of rigid rotors with unscaled harmonic vibrations, each in one conformer. The entropy of modes under about 100 cm⁻¹ is damped by Grimme's formula. All the methods share these terms.", "rates": "Transition-state theory from the free reactants over each saddle, with Eckart's tunnelling. That is in series with their meeting, as hard spheres 5 Å across, and with the products' parting, by detailed balance with such a meeting (or for a single product, with its falling apart at kT/h). They're forward rates, in the limit of high pressure, with any complex in a steady state. An error of 10 kJ/mol changes one eightfold at 300 °C. The shared entropies' error can be tenfold too, and isn't in the spread."}, "known_errors": ["Against measurements on small molecules, ωB97M-V missed three of our five marks. Its reaction enthalpies are off by 7 kJ/mol on average (8%) in 27 cases with no transition metal, which passed, and by 20 (24%) in 14 with one, which missed. Its 16 rates of abstraction are off threefold on average, which passed. Its 12 other rates are off twentyfold, and their changes between like cases by 106%, which missed. The worst are its only two of transition metals: Ti(NMe2)4 with NH3 is ten million times too slow, for no known reason, and Fe(CO)4 with H2, which changes spin, 20,000 times too fast. Its 20 activation energies are off by 7 kJ/mol (42%), which missed. In that order CCSD(T), which lacks that Ti case, is off by 6%, 16%, elevenfold, eightfold and 21%. Four more cases have no calculated rate. Nearly all the rates are of silanes and germanes, and none is of Mo, W, Ru, Rh or Ir, nor of an exchange between centres, a silylation, an addition to an oxo or a transfer of O.", "In 47 random cases with a rate, most of them small, a separate search from other random starts gave one over ten times higher in 1 (2%), by 300,000 times, and over ten times lower in 2.", "DFT refines only the potential's lowest saddle for a stage, unless that fails. "], "molecules": {"Cu(P(CH3)3)(acac)": {"spin": "singlet", "reacting_bonds": ["C–H 1.10 Å, order 0.96"], "charges_e": ["Cu +0.29", "C -0.12"], "dipole_D": 3.92, "symmetry_number": 1}, "O": {"spin": "triplet", "dipole_D": 0.0, "symmetry_number": 1}, "Cu(CH3C(O)CHC(CH2)O)(P(CH3)3)": {"spin": "doublet", "charges_e": ["Cu +0.28"], "dipole_D": 3.6, "symmetry_number": 1}, "OH": {"spin": "doublet", "reacting_bonds": ["O–H 0.98 Å, order 0.99"], "charges_e": ["O -0.17"], "dipole_D": 1.75, "symmetry_number": 1}}, "reaction_enthalpy_at_298_K_kJ_mol": {"ωB97M-V": -33.5, "PW6B95-D3(BJ)": -37.7, "PBE0-D3(BJ)": -42.8, "r²SCAN-D4": -63.4, "range": "29.9 kJ/mol, 67% of their mean size", "signs": "agree"}, "of_which_zero_point_kJ_mol": -13.1, "reaction_entropy_at_298_K_J_mol_K": 24.8, "ωB97M-V_reaction_free_energy_at_1_bar_kJ_mol": {"100 °C": -43.0, "200 °C": -46.0, "300 °C": -49.2, "400 °C": -52.4}, "paths": [{"whole_spin": "triplet", "tries": 208, "path": "The lowest found. A lower one may exist.", "stages": [{"saddle_between": "the reactants' complex and the products' complex, by descents on the potential, whose saddle is like this one", "imaginary_mode_cm-1": "2048i", "enthalpy_over_the_free_reactants_at_298_K_kJ_mol": {"ωB97M-V": -36.2, "PW6B95-D3(BJ)": -52.9, "PBE0-D3(BJ)": -58.5, "r²SCAN-D4": -106.7, "range": "70.5 kJ/mol, 111% of their mean size", "signs": "agree"}, "of_which_zero_point_kJ_mol": -11.0, "entropy_at_298_K_J_mol_K": -153.4, "parting": ["C–H 1.32 Å, order 0.55"], "forming": ["O–H 1.24 Å, order 0.44"], "other_bonds_between_the_two": ["Cu–O 1.90 Å, order 0.77"], "charge_on_the_first_reactants_atoms_e": 0.4, "spin_on_them": 1.26, "structure_Å": "Cu 0.00 0.00 0.00; C 3.97 1.46 -0.02; H 3.68 2.46 -0.37; H 4.60 1.53 0.88; H 4.55 0.98 -0.82; C 2.73 0.62 0.23; O 1.87 0.61 -0.71; C 2.54 0.00 1.49; H 3.13 0.34 2.34; C 1.47 -0.90 1.69; C 0.70 -0.95 2.95; H 0.26 -1.92 3.18; H -0.33 -0.29 2.47; H 1.09 -0.38 3.80; O 0.95 -1.54 0.70; C -3.00 1.50 -0.70; H -3.13 1.37 0.38; H -3.52 2.41 -1.04; H -3.43 0.63 -1.21; P -1.22 1.58 -1.04; C -0.68 3.15 -0.31; H -0.81 3.08 0.78; H 0.39 3.29 -0.52; H -1.25 4.00 -0.70; C -1.06 1.83 -2.83; H -1.60 2.73 -3.16; H -1.46 0.95 -3.36; H 0.01 1.93 -3.07; O -1.02 0.26 1.59"}], "lowest_complexes_found": [{"what": "the products' complex", "enthalpy_over_the_free_reactants_at_298_K_kJ_mol": {"ωB97M-V": -224.4, "PW6B95-D3(BJ)": -232.3, "PBE0-D3(BJ)": -235.0, "r²SCAN-D4": -268.1, "range": "43.7 kJ/mol, 18% of their mean size", "signs": "agree"}, "entropy_at_298_K_J_mol_K": -139.1, "parting": ["C–H 4.50 Å, order 0.00"], "forming": ["O–H 0.96 Å, order 0.96"], "other_bonds_between_the_two": ["Cu–O 1.87 Å, order 0.84"], "charge_on_the_first_reactants_atoms_e": 0.5, "spin_on_them": 1.86}, {"what": "the reactants' complex", "enthalpy_over_the_free_reactants_at_298_K_kJ_mol": {"ωB97M-V": -160.1, "PW6B95-D3(BJ)": -166.5, "PBE0-D3(BJ)": -168.9, "r²SCAN-D4": -200.7, "range": "40.6 kJ/mol, 23% of their mean size", "signs": "agree"}, "entropy_at_298_K_J_mol_K": -120.5, "parting": ["C–H 1.10 Å, order 0.95"], "forming": ["O–H 5.02 Å, order 0.00"], "other_bonds_between_the_two": ["Cu–O 1.83 Å, order 0.86"], "charge_on_the_first_reactants_atoms_e": 0.4, "spin_on_them": 0.91}]}], "rates": {"°C": [100, 200, 300, 400], "log10_rate_constant_cm3_per_molecule_and_s": {"ωB97M-V": [-9.6, -10.2, -10.7, -11.0], "PW6B95-D3(BJ)": [-9.2, -9.2, -9.5, -9.8], "PBE0-D3(BJ)": [-9.2, -9.2, -9.3, -9.5], "r²SCAN-D4": [-9.2, -9.2, -9.2, -9.1], "range": [0.4, 1.0, 1.5, 1.9]}, "ωB97M-V_log10_chance_per_collision": [-0.3, -1.0, -1.5, -1.9], "ωB97M-V_limited_at_300_°C_by": "a saddle", "ωB97M-V_tunnelling_factor_at_the_highest_saddle": [1.0, 1.0, 1.0, 1.0]}, "doubts": ["Some of these results are doubtful; see the notes after them."], "notes_on_the_results": {"doubts": ["Its highest saddle lies below the free reactants in electronic energy, where transition-state theory overstates the rate. No barrier was sought on the way into the complex before it.", "At 100 °C and 1 bar a complex's free energy in ωB97M-V is 130 kJ/mol under both the free reactants' and the products'. So once collisions have cooled it the pair can be held there, and the products may come far more slowly than this rate, which counts only free reactants."]}, "run_times": ["search over shapes, conformers and spins, with the learned potential OrbMol-v2, 2 runs (27 to 28 atoms): 67 to 76 s each on 16 vCPUs (AMD EPYC).", "ωB97X-D3(BJ) relaxations and vibrations, and single points in four functionals, in PySCF, 2 runs (27 to 28 atoms): 3,054 to 4,859 s each on 16 vCPUs (AMD EPYC).", "ωB97X-D3(BJ) relaxations and vibrations, and single points in four functionals, in PySCF, 2 runs (1 to 2 atoms): 5 to 7 s each on 4 vCPUs (AMD EPYC).", "search over shapes, conformers and spins, with the learned potential OrbMol-v2 (2 atoms): 9 s on 4 vCPUs (Intel Xeon).", "search for a reaction's path, with the learned potential OrbMol-v2, 2 runs (29 atoms): 773 to 856 s each on 16 vCPUs (AMD EPYC, Intel Xeon).", "ωB97X-D3(BJ) saddle search and vibrations, and single points in four functionals, in PySCF (29 atoms): 6,400 s on 16 vCPUs (AMD EPYC).", "ωB97X-D3(BJ) relaxation of a complex, its vibrations, and single points in four functionals, in PySCF, 2 runs (29 atoms): 8,520 to 8,968 s each on 16 vCPUs (AMD EPYC, Intel Xeon)."]}